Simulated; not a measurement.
{"reaction": "Si(NH2)(OCH3)3 + NH3 → Si(NH2)2(OCH3)2 + CH3OH", "what": "Protolysis in the gas: the NH2 of NH3 takes the place of CH3O on Si, and that leaves with its H.", "about": "One reaction of two uncharged molecules in the gas. The first is a precursor for atomic layer or chemical vapour deposition, a fragment of one or the product of its earlier exchanges, and the other a co-reactant, etchant, by-product or radical that it may meet. Such reactions run where doses overlap, and are only analogues of those on a surface. The reaction was listed by rule, so the same pair may react faster in another way, and its molecules may never have been made. Each is taken as a monomer, though some, such as BH3 and many of Al's, dimerise. Formulas show which atoms are joined, and no multiple bonds.", "method": {"program": "PySCF 2.15.1, in Gaussian basis sets with density fitting. Elements beyond Kr have scalar-relativistic core potentials, and lighter ones no relativity.", "search": "The learned potential OrbMol-v2 searched each molecule's shapes, conformers and spins. It sought the path from random guesses with the bonds half made, and by drawing the free molecules together, and followed each saddle down on both sides. Isomers of one complex are taken to interconvert freely.", "structures": "The lowest few forms of each molecule and the lowest path's saddles were relaxed in ωB97X-D3(BJ), in def2-TZVP with def2-SVP on C and H. So were that path's intermediates, and the reactants' complex and the deepest one where the potential binds them by over 34 kJ/mol, in one whole spin. That functional also gave the harmonic vibrations (by finite differences), the dipoles, the Mayer bond orders and the Hirshfeld charges, whose free atoms are spherical, spin-restricted Hartree–Fock ones.", "energies": "Single points on those structures in def2-TZVPD, with no counterpoise correction. ωB97M-V is the main method, and each molecule has the spin that is lowest in it. Open shells are unrestricted, and so is a singlet saddle, pair's complex or molecule with a partly filled d shell, where ωB97X-D3(BJ) finds that lower. Those states were tested for stability only in that functional, from which the others start. The d⁰ molecules of Cr, Ru and Os were tested too, unless a doubt says otherwise, but are taken as open shells only where all four functionals prefer that by 8 kJ/mol or more, since exact exchange favours it. Other singlet molecules are restricted and untested. r²SCAN has no exact exchange, and usually puts barriers too low. Spin–orbit coupling is left out, but for the levels of free O, OH and halogen atoms, which are from separate first-order PBE0 runs in our DFT code.", "CCSD(T)": "On restricted Hartree–Fock orbitals with a frozen core, in def2-TZVPP, plus MP2's change on going to def2-QZVPP. It isn't extrapolated to a complete basis. Transition metals' outer s and p shells, and the d shells of Ga to Br and In to I, are correlated in these valence bases with no counterpoise correction, which overbinds their saddles and complexes (by up to 26 kJ/mol, or 39%, in a few tests in MP2).", "thermal_terms": "Ideal gases at 1 bar, of rigid rotors with unscaled harmonic vibrations, each in one conformer. The entropy of modes under about 100 cm⁻¹ is damped by Grimme's formula. All the methods share these terms.", "rates": "Transition-state theory from the free reactants over each saddle, with Eckart's tunnelling. That is in series with their meeting, as hard spheres 5 Å across, and with the products' parting, by detailed balance with such a meeting (or for a single product, with its falling apart at kT/h). They're forward rates, in the limit of high pressure, with any complex in a steady state. An error of 10 kJ/mol changes one eightfold at 300 °C. The shared entropies' error can be tenfold too, and isn't in the spread."}, "known_errors": ["Against measurements on small molecules, ωB97M-V missed three of our five marks. Its reaction enthalpies are off by 7 kJ/mol on average (8%) in 27 cases with no transition metal, which passed, and by 20 (24%) in 14 with one, which missed. Its 16 rates of abstraction are off threefold on average, which passed. Its 12 other rates are off twentyfold, and their changes between like cases by 106%, which missed. The worst are its only two of transition metals: Ti(NMe2)4 with NH3 is ten million times too slow, for no known reason, and Fe(CO)4 with H2, which changes spin, 20,000 times too fast. Its 20 activation energies are off by 7 kJ/mol (42%), which missed. In that order CCSD(T), which lacks that Ti case, is off by 6%, 16%, elevenfold, eightfold and 21%. Four more cases have no calculated rate. Nearly all the rates are of silanes and germanes, and none is of Mo, W, Ru, Rh or Ir, nor of an exchange between centres, a silylation, an addition to an oxo or a transfer of O.", "In 47 random cases with a rate, most of them small, a separate search from other random starts gave one over ten times higher in 1 (2%), by 300,000 times, and over ten times lower in 2.", "DFT refines only the potential's lowest saddle for a stage, unless that fails. "], "molecules": {"Si(NH2)(OCH3)3": {"spin": "singlet", "reacting_bonds": ["Si–O 1.63 Å, order 1.22"], "charges_e": ["Si +0.53"], "dipole_D": 1.17, "symmetry_number": 1}, "NH3": {"spin": "singlet", "reacting_bonds": ["H–N 1.01 Å, order 1.00"], "dipole_D": 1.7, "symmetry_number": 3}, "Si(NH2)2(OCH3)2": {"spin": "singlet", "reacting_bonds": ["Si–N 1.70 Å, order 1.26"], "charges_e": ["Si +0.51"], "dipole_D": 0.04, "symmetry_number": 2}, "CH3OH": {"spin": "singlet", "reacting_bonds": ["H–O 0.96 Å, order 0.98"], "dipole_D": 1.78, "symmetry_number": 1}}, "reaction_enthalpy_at_298_K_kJ_mol": {"ωB97M-V": 44.0, "PW6B95-D3(BJ)": 44.1, "PBE0-D3(BJ)": 41.0, "r²SCAN-D4": 45.9, "CCSD(T)": 46.4, "range": "5.4 kJ/mol, 12% of their mean size", "signs": "agree"}, "of_which_zero_point_kJ_mol": 0.8, "reaction_entropy_at_298_K_J_mol_K": 12.6, "ωB97M-V_reaction_free_energy_at_1_bar_kJ_mol": {"100 °C": 38.6, "200 °C": 36.2, "300 °C": 33.6, "400 °C": 30.8}, "paths": [{"whole_spin": "singlet", "tries": 200, "path": "The lowest found. A lower one may exist.", "stages": [{"saddle_between": "the reactants' complex and the products' complex, by descents on the potential, whose saddle is like this one", "imaginary_mode_cm-1": "1126i", "enthalpy_over_the_free_reactants_at_298_K_kJ_mol": {"ωB97M-V": 103.2, "PW6B95-D3(BJ)": 102.8, "PBE0-D3(BJ)": 93.6, "r²SCAN-D4": 92.3, "CCSD(T)": 110.3, "range": "18.0 kJ/mol, 18% of their mean size", "signs": "agree"}, "of_which_zero_point_kJ_mol": 3.3, "entropy_at_298_K_J_mol_K": -182.0, "parting": ["Si–O 1.97 Å, order 0.66", "H–N 1.25 Å, order 0.50"], "forming": ["Si–N 1.87 Å, order 0.84", "H–O 1.24 Å, order 0.43"], "charge_on_the_first_reactants_atoms_e": -0.17, "structure_Å": "C 0.00 0.00 0.00; H 0.27 -0.57 -0.91; H 0.94 0.30 0.49; H -0.52 -0.69 0.69; O -0.77 1.14 -0.28; Si -1.97 1.16 -1.48; N -2.53 2.70 -1.04; H -3.33 3.13 -1.46; H -2.07 3.23 -0.32; O -1.07 0.76 -2.82; C 0.26 1.18 -3.05; H 0.87 0.32 -3.35; H 0.28 1.91 -3.88; H 0.71 1.65 -2.16; O -3.58 1.02 -2.61; C -3.59 1.00 -4.02; H -3.09 0.11 -4.42; H -4.63 1.03 -4.38; H -3.06 1.89 -4.41; N -2.88 -0.39 -0.96; H -3.60 0.01 -1.90; H -2.36 -1.25 -1.11; H -3.24 -0.38 -0.02"}], "lowest_complexes_found": [{"what": "the products' complex", "enthalpy_over_the_free_reactants_at_298_K_kJ_mol": {"ωB97M-V": 16.6, "PW6B95-D3(BJ)": 19.4, "PBE0-D3(BJ)": 11.5, "r²SCAN-D4": 16.3, "range": "7.9 kJ/mol, 50% of their mean size", "signs": "agree"}, "entropy_at_298_K_J_mol_K": -138.6, "parting": ["Si–O 3.41 Å, order 0.04", "H–N 2.05 Å, order 0.06"], "forming": ["Si–N 1.72 Å, order 1.16", "H–O 0.97 Å, order 0.94"], "charge_on_the_first_reactants_atoms_e": -0.08}]}], "rates": {"°C": [100, 200, 300, 400], "log10_rate_constant_cm3_per_molecule_and_s": {"ωB97M-V": [-29.9, -26.7, -24.6, -23.0], "PW6B95-D3(BJ)": [-29.8, -26.7, -24.5, -23.0], "PBE0-D3(BJ)": [-28.5, -25.6, -23.7, -22.3], "r²SCAN-D4": [-28.4, -25.5, -23.6, -22.2], "CCSD(T)": [-30.9, -27.5, -25.2, -23.6], "range": [2.5, 2.0, 1.6, 1.4]}, "ωB97M-V_log10_chance_per_collision": [-20.6, -17.5, -15.4, -13.9], "ωB97M-V_limited_at_300_°C_by": "a saddle", "ωB97M-V_tunnelling_factor_at_the_highest_saddle": [2.5, 1.7, 1.4, 1.3]}, "run_times": ["search over shapes, conformers and spins, with the learned potential OrbMol-v2, 4 runs (4 to 19 atoms): 12 to 62 s each on 4 vCPUs (AMD EPYC).", "ωB97X-D3(BJ) relaxations and vibrations, and single points in four functionals, in PySCF, 2 runs (17 to 19 atoms): 746 to 1,229 s each on 8 vCPUs (AMD EPYC).", "ωB97X-D3(BJ) relaxations and vibrations, and single points in four functionals, in PySCF, 2 runs (4 to 6 atoms): 16 to 31 s each on 4 vCPUs (AMD EPYC).", "search for a reaction's path, with the learned potential OrbMol-v2, 2 runs (23 atoms): 493 to 915 s each on 16 vCPUs (AMD EPYC, Intel Xeon).", "ωB97X-D3(BJ) saddle search and vibrations, and single points in four functionals, in PySCF (23 atoms): 1,267 s on 16 vCPUs (AMD EPYC).", "ωB97X-D3(BJ) relaxation of a complex, its vibrations, and single points in four functionals, in PySCF (23 atoms): 1,654 s on 16 vCPUs (AMD EPYC).", "CCSD(T) in a triple-zeta basis, and MP2 in that and a quadruple-zeta one, in PySCF, 2 runs (19 to 23 atoms): 5,512 to 8,620 s each on 32 vCPUs (AMD EPYC).", "CCSD(T) in a triple-zeta basis, and MP2 in that and a quadruple-zeta one, in PySCF, 2 runs (4 to 6 atoms): 8 to 21 s each on 4 vCPUs (AMD EPYC).", "CCSD(T) in a triple-zeta basis, and MP2 in that and a quadruple-zeta one, in PySCF (17 atoms): 1,459 s on 16 vCPUs (AMD EPYC)."]}